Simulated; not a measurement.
{"film": "amorphous In–Ga–Zn oxide (In:Ga:Zn = 10:1:1)", "defect": "an added N₂ molecule", "series": "N₂ molecules in amorphous In–Ga–Zn oxide (In:Ga:Zn = 10:1:1), from site to site", "method": "Plane-wave PAW DFT in our DFT code, at the one k-point (¼, ¼, ¼) and at the film's own fixed lattice. r²SCAN found the structures, with the middle of a smooth cutoff at 330 eV in the searches and then at 540 eV. HSE06, DD-PBE0 and HISS are single points at those structures, at 510 eV. DD-PBE0 has 1/ε∞ = 0.25 of exact exchange, by the film's calculated ε∞, and HISS is a double range-separated hybrid. An even number of electrons was relaxed without spin, and then tested for a lower magnetic state in r²SCAN, but not in the hybrids. \"HSE06, relaxed\" is no single point, but has each structure converged again in HSE06. At each charge DFT relaxed starting structures about the site. Where a first round of those gave a form of the wanted sort, with an even number of electrons, a learned potential proposed more. The lowest form of that sort was taken, which needn't be the lowest in the cell. Where hops were searched, it then settled, step by step, into any lower minimum that it reaches with its charge kept, either over less than 0.2 eV or, if that minimum is no hop away, by a way no higher than its lowest hop. The film wasn't annealed about it. Only whole, neutral N₂ was searched. The first starts lay within about 3.5 Å of the chosen O, and were followed wherever they relaxed to. No dispersion correction was added, which would lower a molecule's energy in the film. Its turning and rattling are treated as harmonic vibrations, which is crude in a wide void. A hop moves the defect by over 1.5 Å, or changes which anions are bonded to each other. It keeps its charge all the way, and in r²SCAN has a barrier back of at least 0.15 eV. Ways on which the charge leaves for a band weren't aimed at, and don't count. A hop may only cross the void that it's in, and leaving that can take several times as much, so the lowest doesn't show how mobile it is. It starts beside its cell's widest void, so the barriers to leaving that are probably higher than those between narrower places. A hop's barrier is r²SCAN's highest saddle over the start, with no zero-point energy or correction for images. Where it has several, those within 0.1 eV of that one were tested too, and some lower ones, as where its prefactor is large. Its rate adds the waiting time over any of them that lengthens the wait by a quarter or more in some method. An untested one may still be the slowest. A rate is along that one way, and counts no time in any minimum but the start. A hop's end may fall further. A single hop may be undone, so these aren't the activation energies of diffusion. Climbing-image nudged elastic bands (NEBs) ran towards the likeliest neighbouring minima. A saddle was sought at each hump, and any that converged was relaxed down both sides, until saddles, or NEBs with no hump, joined the two ends, or a few rounds had run. The lowest hops found are given, with each sort of end in turn. Rates are from harmonic transition-state theory with quantum modes and no thermal expansion, times Skodje and Truhlar's tunnelling factor for a parabolic barrier. A prefactor is one saddle's rate divided by exp(−barrier/kT), so it includes the zero-point energy, which the barrier leaves out. Every method's rate has r²SCAN's prefactor, in which any other mode within 15 cm⁻¹ of zero counts as 15. The modes are the whole cell's, at the lower cutoff. Structures and charges are r²SCAN's. A way that was still unjoined after a few rounds of NEBs was dropped, unless those put it under every joined hop, in which case more were run. In, Ga and Zn count as bonded to O, F or N within 2.65, 2.35 and 2.5 Å, and to Cl within 0.35 more. Two anions are bonded within 2.1 Å, or 2.3 with Cl. A metal's count of O leaves out an added O₂. Its bond to O is broken or made if it passes that length by 0.15 Å on both sides.", "film's_making": "The film is modelled by 7 cubic, periodic and stoichiometric cells of 177 atoms, with no surface and no hydrogen of their own. A learned potential cooled each from a melt, at 30 K/ps from 1,900 to 700 K, at no pressure. Most compositions were cooled more slowly, but those like this one then tend to crystallise. 1 more of this film's cells was dropped for beginning to crystallise. r²SCAN relaxed the cells to zero pressure, though a cube keeps a shear stress of about 1 GPa, and aged them: it put a vacancy (neutral, and +2) or a proton at each O, or a hydride beside each metal atom, relaxed, undid that and relaxed again, and kept any form that was over 0.04 eV lower with no O–O or metal–metal bond. A wider search can still find lower ones. A sputtered or ALD film isn't made so, and its structure may differ.", "known_errors": "At 14 sites of seven such defects in two compositions, r²SCAN's search was repeated with about twice the starts and paths. Two, of F and Cl in an O's place, found lower starts and hadn't ended. Of the others' 14 lowest barriers, eight stayed within 0.05 eV, and six fell, by 3 to 23%, so a lower hop is often missed. Converged again in cells four times as large, in r²SCAN at the lower cutoff, 13 barriers moved by 0.06 eV (root mean square; 4% of their mean), and one of them by about 20%. Another, which moves 26 atoms, didn't converge there. At the same structures, 94 r²SCAN barriers, none of them O₂'s, differed in VASP by 0.05 eV (root mean square; 4% of their mean), and the oxide ion's by 9%. Against the RPA at the same structures, 131 barriers of F, Cl, N₂ and the oxide ion differed by 8% in r²SCAN, 4% in HSE06, 5% in DD-PBE0 and 14% in HISS (root mean squares, over their mean of 1.3 eV). These defects' prefactors weren't tested, and nor was the harmonic approximation.", "lab_check": "We know of no measured barrier or rate that is surely this defect's, so these values are unchecked.", "cell": {"atoms": "In60 Ga6 Zn6 O105", "side_Å": 13.35, "film's_density_g/cm³": 6.57}, "site": "cell 5, site 114, an O that was chosen beside its cell's widest void", "charges": [{"charge": "0", "start": {"it_is": "an N₂ molecule", "bonds": ["N–N at 1.096 Å"], "its_anions": [{"atom": "N", "its_metals_(and_how_many_O_each_has)": "In at 2.64 Å (5 O)", "Bader_charge_e": -0.03}, {"atom": "N", "its_metals_(and_how_many_O_each_has)": "In at 2.47 Å (5 O)", "Bader_charge_e": -0.08}]}, "search": "12 relaxations at neighbouring places, 13 NEBs and 8 saddles, some of which may be the same", "hops": [{"hop": "N₂ moves to another place", "its_move_Å": 4.94, "saddles_on_the_way": 3, "film's_change": {"furthest_move": "N by 4.98 Å", "move_over_0.5_Å": "2 N, 4 In and 4 O", "bonds_broken": "5 In–O and 1 Zn–O", "bonds_made": "5 In–O"}, "saddle": {"its_unstable_mode_moves_most": "N", "bonds": ["N–N at 1.101 Å"], "its_anions": [{"atom": "N", "its_metals_(and_how_many_O_each_has)": "In at 2.54 Å (5 O)", "Bader_charge_e": -0.09}, {"atom": "N", "its_metals_(and_how_many_O_each_has)": "none", "Bader_charge_e": -0.02}], "atoms_within_3.5_Å_of_the_moving_N_xyz": "N 0.00 0.00 0.00; N -0.39 -0.99 -0.29; O -1.98 1.35 -0.19; O 2.20 0.06 -1.30; In 2.27 -1.43 0.28; O -0.32 0.17 -2.69; O 0.87 -2.04 1.58; O -1.45 -0.06 2.34; In -2.66 -0.38 0.68; In -0.96 2.01 -1.88; O 2.55 0.37 1.38; Ga 1.06 -1.05 -2.61; In 2.53 1.80 -0.13; O 1.02 2.99 -0.88", "imaginary_wavenumber_cm⁻¹": 56}, "end": {"it_is": "an N₂ molecule", "bonds": ["N–N at 1.096 Å"], "its_anions": [{"atom": "N", "its_metals_(and_how_many_O_each_has)": "none", "Bader_charge_e": -0.01}, {"atom": "N", "its_metals_(and_how_many_O_each_has)": "In at 2.35 Å (4 O)", "Bader_charge_e": -0.1}]}, "end_over_the_start_eV": {"r²SCAN": 0.3, "HSE06": 0.06, "DD-PBE0": 0.06, "HISS": -0.26, "HSE06, relaxed": 0.04}, "barrier_eV": {"r²SCAN": 1.08, "HSE06": 0.81, "DD-PBE0": 0.81, "HISS": 0.48, "HSE06, relaxed": 0.8}, "barrier's_range_across_methods": {"eV": 0.61, "percent_of_their_mean": 76}, "zero-point_change_eV": 0.08, "rates": {"100 °C": {"prefactor_THz": 1.1, "log10_of_the_rate_per_second": {"r²SCAN": -2.6, "HSE06": 1.1, "DD-PBE0": 1.1, "HISS": 5.6, "HSE06, relaxed": 1.3}, "range_in_decades": 8.2}, "250 °C": {"prefactor_THz": 1.7, "log10_of_the_rate_per_second": {"r²SCAN": 1.8, "HSE06": 4.4, "DD-PBE0": 4.4, "HISS": 7.6, "HSE06, relaxed": 4.6}, "range_in_decades": 5.8}, "400 °C": {"prefactor_THz": 2.1, "log10_of_the_rate_per_second": {"r²SCAN": 4.2, "HSE06": 6.3, "DD-PBE0": 6.3, "HISS": 8.8, "HSE06, relaxed": 6.3}, "range_in_decades": 4.5}}}], "barriers_of_the_other_hops_that_were_found,_in_r²SCAN_at_the_lower_cutoff_eV": [2.06]}], "note_on_the_runs": "A run of rough relaxations has up to four, with the time of all and the steps of the longest.", "run_times": ["rough r²SCAN relaxations of a search, in our DFT code, 3 runs (179 atoms): 766 to 1,427 s each on 4 vCPUs (AMD EPYC, AMD EPYC 9755, Intel Xeon).", "rough r²SCAN bands, with their saddles and descents, in our DFT code, 13 runs (179 atoms): 212 to 4,462 s each on 4 vCPUs (AMD EPYC, Intel Xeon).", "r²SCAN saddle search and single point, in our DFT code (179 atoms): 394 s on 8 vCPUs (AMD EPYC 9755).", "single points in HSE06, DD-PBE0, HISS, with the search for lower states, in our DFT code, 2 runs (179 atoms): 43 to 46 s each on one H100.", "HSE06 saddle search and single point, in our DFT code (179 atoms): 44 s on one H100.", "r²SCAN relaxation and single point, in our DFT code (179 atoms): 291 s on 8 vCPUs (AMD EPYC 9755).", "HSE06 relaxation and single point, in our DFT code (179 atoms): 25 s on one H100.", "the whole cell's rough r²SCAN force constants, by finite differences, in our DFT code, 2 runs (179 atoms): 250 to 272 s each on one H100."]}